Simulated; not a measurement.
{"series": "Selective deposition: GaMe₃ [trimethylgallium] on a layer of each inhibitor on amorphous Al₂O₃ with 7.2 OH per nm²", "what_changes": "the inhibitor", "about": "These values are gathered from the members' own records, and the series may have further members that aren't given here. A pair of members is compared in the methods that have both. The methods disagree on it if two put it in opposite orders, each by more than any stated margin, and it's otherwise too close to tell if one is within that margin. Signs are counted likewise. A percentage is null where the mean size is within the margin. Agreement between methods doesn't show that they're right.", "quantities": [{"quantity": "the whole precursor's adsorption energy on the full layer, in eV", "methods_and_checks": ["Plane-wave PAW DFT on slabs in the DFT code. Learned potentials proposed the structures, r²SCAN+rVV10 converged them, and any other method is a single point on those. Energies have no zero-point terms. Each member has the fastest of its searched reactions, by transition-state theory at 250 °C and 10 Pa, so the sort can change along the series. A product can fall back until its by-product leaves, or until a further step uses it up, which is assumed to take a second. An H atom that splits off an arriving molecule on a metal is assumed not to return. The layer is one packing in a small periodic cell, on an ideal slab, and a missing molecule repeats in every cell. A real layer has a range of gaps, and boundaries and dirt, and can spread aside to make room. A co-reactant can also change it, as by hydrolysing a silane's remaining ligands. So these numbers don't say whether a real film grows. No barrier in a layer has been checked against a measurement. Forty cases on layers were searched again, from another seed and with twice the effort. In r²SCAN+rVV10, 76 bound states moved by 0.06 eV on average (5% of the binding), and three were lower by 0.2 to 0.9 eV. 126 reactions' tops moved by 0.15 eV (13% of their mean distance from the gas's level): 12 were lower by 0.2 to 1.3 eV, and 14 higher by 0.2 to 1.0. So the fastest rate at 250 °C moved over a hundredfold on 17 of 75 faces. Both searches share their potentials and their rules for sites, and can miss the same path. These are calculated steps on ideal slabs, and no forecast of whether or where a film grows, even where the methods agree. A rule that we built on such steps called 22 of 50 published cases of selective deposition rightly (44%), where always saying “no selectivity” gets 25."], "members": [{"member": "SiMe₃(NMe₂) [(dimethylamino)trimethylsilane]", "r²SCAN+rVV10": -0.61, "rev-vdW-DF2": -0.54, "optB88-vdW": -0.76, "HSE06-D3(BJ)": -0.67, "ωB97M-V": -0.64}, {"member": "aniline", "r²SCAN+rVV10": -0.42, "rev-vdW-DF2": -0.35, "optB88-vdW": -0.51, "HSE06-D3(BJ)": -0.44, "ωB97M-V": -0.46}], "agreement": {"margin": 0.1, "all methods": {"on_each_member's_sign": {"agree": 2, "disagree": 0}, "on_each_pair's_order": {"agree": 1, "disagree": 0}}, "rev-vdW-DF2 against r²SCAN+rVV10": {"on_each_member's_sign": {"agree": 2, "disagree": 0}, "on_each_pair's_order": {"agree": 1, "disagree": 0}, "mean_difference": 0.07, "mean_absolute_difference_as_percent_of_the_mean_size": 13.6, "mean_absolute_difference_in_changes_between_members_as_percent_of_their_mean_size": 0.0}, "optB88-vdW against r²SCAN+rVV10": {"on_each_member's_sign": {"agree": 2, "disagree": 0}, "on_each_pair's_order": {"agree": 1, "disagree": 0}, "mean_difference": -0.12, "mean_absolute_difference_as_percent_of_the_mean_size": 23.3, "mean_absolute_difference_in_changes_between_members_as_percent_of_their_mean_size": 31.6}, "HSE06-D3(BJ) against r²SCAN+rVV10": {"on_each_member's_sign": {"agree": 2, "disagree": 0}, "on_each_pair's_order": {"agree": 1, "disagree": 0}, "mean_difference": -0.04, "mean_absolute_difference_as_percent_of_the_mean_size": 7.8, "mean_absolute_difference_in_changes_between_members_as_percent_of_their_mean_size": 21.1}, "ωB97M-V against r²SCAN+rVV10": {"on_each_member's_sign": {"agree": 2, "disagree": 0}, "on_each_pair's_order": {"agree": 1, "disagree": 0}, "mean_difference": -0.035, "mean_absolute_difference_as_percent_of_the_mean_size": 6.8, "mean_absolute_difference_in_changes_between_members_as_percent_of_their_mean_size": 5.3}}}, {"quantity": "the energy of the fastest reaction's top on the full layer, from the reactants, in eV", "methods_and_checks": ["Plane-wave PAW DFT on slabs in the DFT code. Learned potentials proposed the structures, r²SCAN+rVV10 converged them, and any other method is a single point on those. Energies have no zero-point terms. Each member has the fastest of its searched reactions, by transition-state theory at 250 °C and 10 Pa, so the sort can change along the series. A product can fall back until its by-product leaves, or until a further step uses it up, which is assumed to take a second. An H atom that splits off an arriving molecule on a metal is assumed not to return. The layer is one packing in a small periodic cell, on an ideal slab, and a missing molecule repeats in every cell. A real layer has a range of gaps, and boundaries and dirt, and can spread aside to make room. A co-reactant can also change it, as by hydrolysing a silane's remaining ligands. So these numbers don't say whether a real film grows. No barrier in a layer has been checked against a measurement. Forty cases on layers were searched again, from another seed and with twice the effort. In r²SCAN+rVV10, 76 bound states moved by 0.06 eV on average (5% of the binding), and three were lower by 0.2 to 0.9 eV. 126 reactions' tops moved by 0.15 eV (13% of their mean distance from the gas's level): 12 were lower by 0.2 to 1.3 eV, and 14 higher by 0.2 to 1.0. So the fastest rate at 250 °C moved over a hundredfold on 17 of 75 faces. Both searches share their potentials and their rules for sites, and can miss the same path. These are calculated steps on ideal slabs, and no forecast of whether or where a film grows, even where the methods agree. A rule that we built on such steps called 22 of 50 published cases of selective deposition rightly (44%), where always saying “no selectivity” gets 25."], "members": [{"member": "SiMe₃(NMe₂) [(dimethylamino)trimethylsilane]", "note": "O–H* + GaMe₃ → O–GaMe₂* + CH₄.", "r²SCAN+rVV10": 0.31, "rev-vdW-DF2": 0.47, "optB88-vdW": 0.24, "HSE06-D3(BJ)": 0.39, "ωB97M-V": 0.38}, {"member": "aniline", "note": "O–H* + GaMe₃ → O–GaMe₂* + CH₄. Somewhere on its path other bonds changed too, or an inhibitor was pushed up.", "r²SCAN+rVV10": 0.97, "rev-vdW-DF2": 1.19, "optB88-vdW": 1.01, "HSE06-D3(BJ)": 1.11, "ωB97M-V": 0.89}], "agreement": {"margin": 0.1, "all methods": {"on_each_member's_sign": {"agree": 2, "disagree": 0}, "on_each_pair's_order": {"agree": 1, "disagree": 0}}, "rev-vdW-DF2 against r²SCAN+rVV10": {"on_each_member's_sign": {"agree": 2, "disagree": 0}, "on_each_pair's_order": {"agree": 1, "disagree": 0}, "mean_difference": 0.19, "mean_absolute_difference_as_percent_of_the_mean_size": 29.7, "mean_absolute_difference_in_changes_between_members_as_percent_of_their_mean_size": 9.1}, "optB88-vdW against r²SCAN+rVV10": {"on_each_member's_sign": {"agree": 2, "disagree": 0}, "on_each_pair's_order": {"agree": 1, "disagree": 0}, "mean_difference": -0.015, "mean_absolute_difference_as_percent_of_the_mean_size": 8.6, "mean_absolute_difference_in_changes_between_members_as_percent_of_their_mean_size": 16.7}, "HSE06-D3(BJ) against r²SCAN+rVV10": {"on_each_member's_sign": {"agree": 2, "disagree": 0}, "on_each_pair's_order": {"agree": 1, "disagree": 0}, "mean_difference": 0.11, "mean_absolute_difference_as_percent_of_the_mean_size": 17.2, "mean_absolute_difference_in_changes_between_members_as_percent_of_their_mean_size": 9.1}, "ωB97M-V against r²SCAN+rVV10": {"on_each_member's_sign": {"agree": 2, "disagree": 0}, "on_each_pair's_order": {"agree": 1, "disagree": 0}, "mean_difference": -0.005, "mean_absolute_difference_as_percent_of_the_mean_size": 11.7, "mean_absolute_difference_in_changes_between_members_as_percent_of_their_mean_size": 22.7}}}, {"quantity": "the whole precursor's adsorption energy on the layer with one molecule missing, in eV", "methods_and_checks": ["Plane-wave PAW DFT on slabs in the DFT code. Learned potentials proposed the structures, r²SCAN+rVV10 converged them, and any other method is a single point on those. Energies have no zero-point terms. Each member has the fastest of its searched reactions, by transition-state theory at 250 °C and 10 Pa, so the sort can change along the series. A product can fall back until its by-product leaves, or until a further step uses it up, which is assumed to take a second. An H atom that splits off an arriving molecule on a metal is assumed not to return. The layer is one packing in a small periodic cell, on an ideal slab, and a missing molecule repeats in every cell. A real layer has a range of gaps, and boundaries and dirt, and can spread aside to make room. A co-reactant can also change it, as by hydrolysing a silane's remaining ligands. So these numbers don't say whether a real film grows. No barrier in a layer has been checked against a measurement. Forty cases on layers were searched again, from another seed and with twice the effort. In r²SCAN+rVV10, 76 bound states moved by 0.06 eV on average (5% of the binding), and three were lower by 0.2 to 0.9 eV. 126 reactions' tops moved by 0.15 eV (13% of their mean distance from the gas's level): 12 were lower by 0.2 to 1.3 eV, and 14 higher by 0.2 to 1.0. So the fastest rate at 250 °C moved over a hundredfold on 17 of 75 faces. Both searches share their potentials and their rules for sites, and can miss the same path. These are calculated steps on ideal slabs, and no forecast of whether or where a film grows, even where the methods agree. A rule that we built on such steps called 22 of 50 published cases of selective deposition rightly (44%), where always saying “no selectivity” gets 25."], "members": [{"member": "SiMe₃(NMe₂) [(dimethylamino)trimethylsilane]", "r²SCAN+rVV10": -1.28, "rev-vdW-DF2": -1.06, "optB88-vdW": -1.33, "HSE06-D3(BJ)": -1.31, "ωB97M-V": -1.31}, {"member": "aniline", "r²SCAN+rVV10": -0.94, "rev-vdW-DF2": -0.77, "optB88-vdW": -1.02, "HSE06-D3(BJ)": -0.91, "ωB97M-V": -1.02}], "agreement": {"margin": 0.1, "all methods": {"on_each_member's_sign": {"agree": 2, "disagree": 0}, "on_each_pair's_order": {"agree": 1, "disagree": 0}}, "rev-vdW-DF2 against r²SCAN+rVV10": {"on_each_member's_sign": {"agree": 2, "disagree": 0}, "on_each_pair's_order": {"agree": 1, "disagree": 0}, "mean_difference": 0.195, "mean_absolute_difference_as_percent_of_the_mean_size": 17.6, "mean_absolute_difference_in_changes_between_members_as_percent_of_their_mean_size": 14.7}, "optB88-vdW against r²SCAN+rVV10": {"on_each_member's_sign": {"agree": 2, "disagree": 0}, "on_each_pair's_order": {"agree": 1, "disagree": 0}, "mean_difference": -0.065, "mean_absolute_difference_as_percent_of_the_mean_size": 5.9, "mean_absolute_difference_in_changes_between_members_as_percent_of_their_mean_size": 8.8}, "HSE06-D3(BJ) against r²SCAN+rVV10": {"on_each_member's_sign": {"agree": 2, "disagree": 0}, "on_each_pair's_order": {"agree": 1, "disagree": 0}, "mean_difference": 0.0, "mean_absolute_difference_as_percent_of_the_mean_size": 2.7, "mean_absolute_difference_in_changes_between_members_as_percent_of_their_mean_size": 17.6}, "ωB97M-V against r²SCAN+rVV10": {"on_each_member's_sign": {"agree": 2, "disagree": 0}, "on_each_pair's_order": {"agree": 1, "disagree": 0}, "mean_difference": -0.055, "mean_absolute_difference_as_percent_of_the_mean_size": 5.0, "mean_absolute_difference_in_changes_between_members_as_percent_of_their_mean_size": 14.7}}}, {"quantity": "the energy of the fastest reaction's top on the layer with one molecule missing, from the reactants, in eV", "methods_and_checks": ["Plane-wave PAW DFT on slabs in the DFT code. Learned potentials proposed the structures, r²SCAN+rVV10 converged them, and any other method is a single point on those. Energies have no zero-point terms. Each member has the fastest of its searched reactions, by transition-state theory at 250 °C and 10 Pa, so the sort can change along the series. A product can fall back until its by-product leaves, or until a further step uses it up, which is assumed to take a second. An H atom that splits off an arriving molecule on a metal is assumed not to return. The layer is one packing in a small periodic cell, on an ideal slab, and a missing molecule repeats in every cell. A real layer has a range of gaps, and boundaries and dirt, and can spread aside to make room. A co-reactant can also change it, as by hydrolysing a silane's remaining ligands. So these numbers don't say whether a real film grows. No barrier in a layer has been checked against a measurement. Forty cases on layers were searched again, from another seed and with twice the effort. In r²SCAN+rVV10, 76 bound states moved by 0.06 eV on average (5% of the binding), and three were lower by 0.2 to 0.9 eV. 126 reactions' tops moved by 0.15 eV (13% of their mean distance from the gas's level): 12 were lower by 0.2 to 1.3 eV, and 14 higher by 0.2 to 1.0. So the fastest rate at 250 °C moved over a hundredfold on 17 of 75 faces. Both searches share their potentials and their rules for sites, and can miss the same path. These are calculated steps on ideal slabs, and no forecast of whether or where a film grows, even where the methods agree. A rule that we built on such steps called 22 of 50 published cases of selective deposition rightly (44%), where always saying “no selectivity” gets 25."], "members": [{"member": "SiMe₃(NMe₂) [(dimethylamino)trimethylsilane]", "note": "O–H* + GaMe₃ → O–GaMe₂* + CH₄. Somewhere on its path other bonds changed too, or an inhibitor was pushed up.", "r²SCAN+rVV10": -0.92, "rev-vdW-DF2": -0.68, "optB88-vdW": -0.93, "HSE06-D3(BJ)": -0.81, "ωB97M-V": -0.79}, {"member": "aniline", "note": "[C₆H₆N]* + GaMe₃ → Me* + [C₆H₆N]GaMe₂, where the inhibitor's group is in square brackets. Somewhere on its path other bonds changed too, or an inhibitor was pushed up.", "r²SCAN+rVV10": 0.34, "rev-vdW-DF2": 0.48, "optB88-vdW": 0.25, "HSE06-D3(BJ)": 0.39, "ωB97M-V": 0.24}], "agreement": {"margin": 0.1, "all methods": {"on_each_member's_sign": {"agree": 2, "disagree": 0}, "on_each_pair's_order": {"agree": 1, "disagree": 0}}, "rev-vdW-DF2 against r²SCAN+rVV10": {"on_each_member's_sign": {"agree": 2, "disagree": 0}, "on_each_pair's_order": {"agree": 1, "disagree": 0}, "mean_difference": 0.19, "mean_absolute_difference_as_percent_of_the_mean_size": 30.2, "mean_absolute_difference_in_changes_between_members_as_percent_of_their_mean_size": 7.9}, "optB88-vdW against r²SCAN+rVV10": {"on_each_member's_sign": {"agree": 2, "disagree": 0}, "on_each_pair's_order": {"agree": 1, "disagree": 0}, "mean_difference": -0.05, "mean_absolute_difference_as_percent_of_the_mean_size": 7.9, "mean_absolute_difference_in_changes_between_members_as_percent_of_their_mean_size": 6.3}, "HSE06-D3(BJ) against r²SCAN+rVV10": {"on_each_member's_sign": {"agree": 2, "disagree": 0}, "on_each_pair's_order": {"agree": 1, "disagree": 0}, "mean_difference": 0.08, "mean_absolute_difference_as_percent_of_the_mean_size": 12.7, "mean_absolute_difference_in_changes_between_members_as_percent_of_their_mean_size": 4.8}, "ωB97M-V against r²SCAN+rVV10": {"on_each_member's_sign": {"agree": 2, "disagree": 0}, "on_each_pair's_order": {"agree": 1, "disagree": 0}, "mean_difference": 0.015, "mean_absolute_difference_as_percent_of_the_mean_size": 18.3, "mean_absolute_difference_in_changes_between_members_as_percent_of_their_mean_size": 18.3}}}]}